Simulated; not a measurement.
{"series": "Adsorption of SiMe3Cl on fluorinated crystalline oxides, beyond DFT", "what_changes": "the oxide", "about": "These values are gathered from the members' own records, and the series may have further members that aren't given here. A pair of members is compared in the methods that have both. The methods disagree on it if two put it in opposite orders, each by more than any stated margin, and it's otherwise too close to tell if one is within that margin. Signs are counted likewise. A percentage is null where the mean size is within the margin. Agreement between methods doesn't show that they're right.", "quantities": [{"quantity": "adsorption energy, in eV", "methods_and_checks": ["Plane-wave PAW DFT, with one adsorbate in a periodic slab's cell. A learned potential proposed the poses, r²SCAN+rVV10 relaxed the best, and the other functionals took its lowest structure, which they relaxed again on metals and left as it was elsewhere, so another form may be lower in them. Each value is for the lowest structure found in which the adsorbate stays whole, counted from the clean slab and the free adsorbate, and is negative for binding. A member that reacted in every start, or in effect in its lowest structure, is missing. Reactions weren't searched for and no barrier was calculated, so a member with no remark on a lower product may be only metastable too. Members can also differ in their cell, as each one's coverage shows, and unlike surfaces in their slab's thickness and in how fully they're ended. The methods beyond DFT are single points on r²SCAN+rVV10's structures. The RPA takes the whole slab and PBEsol's orbitals, and rSE adds renormalised single excitations. A CCSD(T)-corrected value is RPA+rSE's on the slab, or failing that r²SCAN+rVV10's, plus CCSD(T)'s difference from it on a capped cluster."], "members": [{"member": "fluorinated α-Al₂O₃(0001), with 15.3 bridging F per nm²", "note": "0.7 per nm²; no bond to the surface; in r²SCAN+rVV10 its class is unchecked against measurements; in RPA+rSE its class is unchecked against measurements", "RPA+rSE": -0.27, "RPA": -0.21, "r²SCAN+rVV10": -0.32, "rev-vdW-DF2": -0.29, "RPBE-D3": -0.34, "HSE06-D3": -0.43, "ωB97M-V": -0.36}, {"member": "α-cristobalite SiO₂(101) with 4.9 F per nm²", "note": "0.6 per nm²; no bond to the surface; in r²SCAN+rVV10 its class is unchecked against measurements; in CCSD(T) its class is unchecked against measurements", "CCSD(T)-corrected": -0.37, "RPA+rSE": -0.4, "RPA": -0.31, "r²SCAN+rVV10": -0.45, "rev-vdW-DF2": -0.37, "RPBE-D3": -0.39, "HSE06-D3": -0.48, "ωB97M-V": -0.47}, {"member": "fluorinated monoclinic HfO₂(-111), with 18.3 F per nm²", "note": "0.8 per nm²; Cl bonded to the surface's Hf at 2.65 Å, with 3 Hf–O and 6 Hf–F bonds of the slab opened; counted from a metastable form of the clean slab; in r²SCAN+rVV10 its class is unchecked against measurements; in RPA+rSE its class is unchecked against measurements", "RPA+rSE": -0.54, "RPA": -0.64, "r²SCAN+rVV10": -0.69, "rev-vdW-DF2": -0.73, "RPBE-D3": -0.98, "HSE06-D3": -0.93, "ωB97M-V": -0.76}], "agreement": {"margin": 0.05, "all methods": {"on_each_member's_sign": {"agree": 3, "disagree": 0}, "on_each_pair's_order": {"agree": 2, "disagree": 0, "too_close_to_tell": 1}}, "RPA against RPA+rSE": {"on_each_member's_sign": {"agree": 3, "disagree": 0}, "on_each_pair's_order": {"agree": 3, "disagree": 0}, "mean_difference": 0.0167, "mean_absolute_difference_as_percent_of_the_mean_size": 20.7, "mean_absolute_difference_in_changes_between_members_as_percent_of_their_mean_size": 70.4}, "r²SCAN+rVV10 against RPA+rSE": {"on_each_member's_sign": {"agree": 3, "disagree": 0}, "on_each_pair's_order": {"agree": 3, "disagree": 0}, "mean_difference": -0.0833, "mean_absolute_difference_as_percent_of_the_mean_size": 20.7, "mean_absolute_difference_in_changes_between_members_as_percent_of_their_mean_size": 37.0}, "rev-vdW-DF2 against RPA+rSE": {"on_each_member's_sign": {"agree": 3, "disagree": 0}, "on_each_pair's_order": {"agree": 3, "disagree": 0}, "mean_difference": -0.06, "mean_absolute_difference_as_percent_of_the_mean_size": 19.8, "mean_absolute_difference_in_changes_between_members_as_percent_of_their_mean_size": 81.5}, "RPBE-D3 against RPA+rSE": {"on_each_member's_sign": {"agree": 3, "disagree": 0}, "on_each_pair's_order": {"agree": 2, "disagree": 0, "too_close_to_tell": 1}, "mean_difference": -0.167, "mean_absolute_difference_as_percent_of_the_mean_size": 43.0, "mean_absolute_difference_in_changes_between_members_as_percent_of_their_mean_size": 166.7}, "HSE06-D3 against RPA+rSE": {"on_each_member's_sign": {"agree": 3, "disagree": 0}, "on_each_pair's_order": {"agree": 2, "disagree": 0, "too_close_to_tell": 1}, "mean_difference": -0.21, "mean_absolute_difference_as_percent_of_the_mean_size": 52.1, "mean_absolute_difference_in_changes_between_members_as_percent_of_their_mean_size": 114.8}, "ωB97M-V against RPA+rSE": {"on_each_member's_sign": {"agree": 3, "disagree": 0}, "on_each_pair's_order": {"agree": 3, "disagree": 0}, "mean_difference": -0.127, "mean_absolute_difference_as_percent_of_the_mean_size": 31.4, "mean_absolute_difference_in_changes_between_members_as_percent_of_their_mean_size": 55.6}}}]}